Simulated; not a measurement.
{"subject": "Diffusion of Zr along the Σ3 (111)[1-10] symmetric tilt boundary of Al (fcc)", "series": ["Solutes and the host's own atoms diffusing along the Σ3 (111)[1-10] symmetric tilt boundary of Al (fcc), in which the moving element changes", "Diffusion of Zr along grain boundaries of Al (fcc), in which the boundary changes", "Diffusion of Zr along the Σ3 (111)[1-10] symmetric tilt boundary of metals, in which the host changes"], "method": "Plane-wave PAW r²SCAN, at a cutoff of 300 eV, with no spin–orbit coupling, zero-point energy, tunnelling or entropy. The periodic cell has 144 sites and one defect, 9.8 Å from its images. Its size is fixed, as are the atoms at its second boundary, 13.9 Å away. The perfect crystal's cell has 108 sites, and meshes that are about as dense. The perfect crystal's lowest form was also relaxed in r²SCAN in a cell of 256 sites. That changes its lowest energy by -0.13 eV in r²SCAN, and the segregation energies count from there. PBEsol and RPBE take r²SCAN's change. The perfect crystal's barriers are still the smaller cell's. A learned potential proposed the defect's forms and the hops between them, some of several atoms at once, within about 4.5 Å of the boundary. An optimiser of ours then relaxed on r²SCAN's forces the forms that might be lowest, and the forms and saddles of the lowest routes, aiming at 0.03 eV/Å, on 6 k-points and with a Gaussian smearing of 0.25 eV. Those runs had no spin. It passed by those of the host's hops that the potential, corrected by the case's DFT results, put about 0.3 eV or more under their route's top. Hops in which atoms pass from site to site in a ring round the cell were left out. Each relaxed hop was traced from end to end, in steps that move no atom by more than about 1 Å, so a short one may have no points but its ends and its top. No frequencies were calculated. Each energy is a single point on 24 k-points, with a search for lower electronic states, extrapolated from a smearing of 0.15 eV. There the program solves a few k-points and interpolates to the rest, and the search's trials take a coarser mesh. The other methods are such single points on r²SCAN's deciding structures, on 24 k-points, scaled to their own volume of Al: PBEsol (300 eV, lengths × 1.0048) and RPBE (300 eV, lengths × 1.0177). Lengths, charges and moments are r²SCAN's. A route is a chain of hops that carries Zr on without end, at least partly along the named direction, and its migration barrier is its highest point over that defect's lowest form. A guest and its vacancy or extra atom travel together, within about half the cell's width, so routes on which they part are left out. Each activation energy counts from the lowest state in its own cell, so where the boundary binds the mover it can have a higher one than the crystal and still carry more. An activation energy adds the cost of forming that defect from the lowest state of Zr in the same cell, with the host's atoms taken from or given to the perfect crystal.", "known_errors": "In random cases without a gap, a second search, twice as hard and on another potential, changed the easiest direction's value by 0.03 eV on average (2% of the mean value), and by over 0.1 eV in 4 of 32, and the other direction's by 0.02 eV on average (1% of the mean value), and by over 0.1 eV in 3 of 32. In tests, mostly of metals' grain boundaries, a new search in a cell of about twice the area changed the easiest direction's value by 0.15 eV on average (8% of the mean value), and by over 0.1 eV in 7 of 12, and the other direction's by 0.13 eV on average (6% of the mean value), and by over 0.1 eV in 3 of 11. One ordered boundary or interface at 0 K isn't a real one, which is more disordered and has many routes. Ti in Al still feels its images in these cells. ", "lab_check": "This sort missed its lab check, of activation energies in metals. Differences between guests in one metal were off by 0.41 eV, or 148% of their measured size. Differences between metals' self-diffusion were off by 0.50 eV, or 54% of their measured size. Most guests' measurements are of the triple product, which includes segregation, and were compared with the route's top over the guest in the perfect crystal. The median of three of our higher-energy boundaries stood for a polycrystal. Each was taken in its easiest direction, though a real polycrystal needs the harder ones too.", "clean_boundary": {"method": "r²SCAN", "crystal": "fcc", "sigma": 3, "disorientation_deg": 60.0, "energy_J_m2": 0.067, "excess_volume_A": 0.03, "work_of_separation_J_m2": 1.82, "roomiest_hole_radius_A": 2.0, "roomiest_hole_radius_in_the_bulk_A": 2.0, "repeat_in_coincidence_cells": 1, "found_by": "A search of 4,520 trials on interatomic potentials, ranked by the learned PET-MAD, varied the grains' slide, the boundary's number of atoms and its repeat, at the crystal's composition. r²SCAN relaxed the lowest candidates, and this is the lowest of those that ended soundly, or the simplest that ties with it."}, "in_the_perfect_crystal": [{"defect": "Zr on a site", "searched": {"PET-MAD": {"starts": 5, "forms": 1}, "r²SCAN": {"forms": 1}}, "forms": [{"form": "A", "Zr": {"neighbours_A": {"Al": [2.86, 2.86, 2.86, 2.86, 2.86, 2.86, 2.87, 2.87, 2.87, 2.87, 2.87, 2.87]}, "next_atom_beyond_those_A": 3.99, "Voronoi_volume_A3": 16.6, "from_the_nearest_Al_site_A": 0.0}, "over_the_lowest_form_eV": {"r²SCAN": 0.0}}], "lowest_form_over_the_lowest_state_of_Zr_here_eV": {"r²SCAN": 0.0, "PBEsol": 0.0, "RPBE": 0.0}}, {"defect": "Zr in place of Al, with one Al vacancy", "searched": {"PET-MAD": {"starts": 20, "forms": 5, "paths": 9}, "r²SCAN": {"forms": 5, "paths": 1}}, "forms": [{"form": "A", "Zr": {"neighbours_A": {"Al": [2.85, 2.86, 2.86, 2.86, 2.86, 2.86, 2.86, 2.86, 2.87, 2.88, 2.88, 2.88]}, "next_atom_beyond_those_A": 3.98, "Voronoi_volume_A3": 16.6, "from_the_nearest_Al_site_A": 0.03}, "emptiest_Al_site_before_it_was_emptied": {"neighbours_A": {"Al": [2.82, 2.82, 2.82, 2.82, 2.82, 2.82, 2.82, 2.82, 2.82, 2.82, 2.82, 2.82]}, "next_atom_beyond_those_A": 3.99, "Voronoi_volume_A3": 15.9}, "nearest_atom_to_that_site_now_A": 2.76, "Zr_to_that_A": 3.97, "over_the_lowest_form_eV": {"r²SCAN": 0.0}}, {"form": "B", "Zr": {"neighbours_A": {"Al": [2.85, 2.86, 2.86, 2.86, 2.86, 2.86, 2.87, 2.87, 2.87, 2.87, 2.88, 2.9]}, "next_atom_beyond_those_A": 3.98, "Voronoi_volume_A3": 16.7, "from_the_nearest_Al_site_A": 0.02}, "emptiest_Al_site_before_it_was_emptied": {"neighbours_A": {"Al": [2.82, 2.82, 2.82, 2.82, 2.82, 2.82, 2.82, 2.82, 2.82, 2.82, 2.82, 2.82]}, "next_atom_beyond_those_A": 3.99, "Voronoi_volume_A3": 15.9}, "nearest_atom_to_that_site_now_A": 2.73, "Zr_to_that_A": 5.63, "over_the_lowest_form_eV": {"r²SCAN": 0.04}}, {"form": "C", "Zr": {"neighbours_A": {"Al": [2.83, 2.84, 2.84, 2.85, 2.86, 2.87, 2.9, 2.9, 2.9, 2.91, 2.94]}, "next_atom_beyond_those_A": 3.75, "Voronoi_volume_A3": 18.3, "from_the_nearest_Al_site_A": 0.15}, "emptiest_Al_site_before_it_was_emptied": {"neighbours_A": {"Al": [2.82, 2.82, 2.82, 2.82, 2.82, 2.82, 2.82, 2.82, 2.82, 2.82, 2.82, 2.82]}, "next_atom_beyond_those_A": 3.99, "Voronoi_volume_A3": 15.9}, "nearest_atom_to_that_site_now_A": 2.68, "Zr_to_that_A": 2.68, "over_the_lowest_form_eV": {"r²SCAN": 0.24}}], "lowest_form_over_the_lowest_state_of_Zr_here_eV": {"r²SCAN": 0.6, "PBEsol": 0.65, "RPBE": 0.54}, "main_hops": [{"hop": 1, "between_forms": ["C", "C"], "atoms_that_move_A": [["Zr", 2.53]], "Zr_at_the_top": {"neighbours_A": {"Al": [2.71, 2.71, 2.71, 2.71, 3.07, 3.08, 3.08, 3.08]}, "next_atom_beyond_those_A": 3.64, "Voronoi_volume_A3": 20.8, "Bader_charge_e": 0.74}, "top_over_its_two_ends_eV": {"r²SCAN": [1.07, 1.07]}, "top_over_the_lowest_form_eV": {"r²SCAN": 1.31}}], "lowest_route_in_any_direction": {"hops_in_a_repeat": 5, "repeat_A": 2.83, "highest_hop": 1, "migration_barrier_eV": {"r²SCAN": 1.31, "PBEsol": 1.29, "RPBE": 1.23}}}, {"defect": "Zr as an interstitial, or on a site beside an interstitial Al atom", "not_calculated": "The learned potential put this defect's forms, and any routes that it found, over 1 eV above another's."}], "at_the_boundary": [{"defect": "Zr on a site", "searched": {"PET-MAD": {"starts": 10, "forms": 2}, "r²SCAN": {"forms": 2}}, "forms": [{"form": "A", "Zr": {"height_A": 0.0, "neighbours_A": {"Al": [2.86, 2.87, 2.87, 2.87, 2.87, 2.87, 2.87, 2.87, 2.87, 2.87, 2.88, 2.88]}, "next_atom_beyond_those_A": 4.02, "Voronoi_volume_A3": 16.7, "from_the_nearest_Al_site_A": 0.01}, "over_the_lowest_form_eV": {"r²SCAN": 0.0}}], "lowest_form_over_the_lowest_state_of_Zr_here_eV": {"r²SCAN": 0.0, "PBEsol": 0.0, "RPBE": 0.0}}, {"defect": "Zr in place of Al, with one Al vacancy", "searched": {"PET-MAD": {"starts": 46, "forms": 14, "paths": 29}, "r²SCAN": {"forms": 6, "paths": 2, "further_tops_looked_at": 1}}, "forms": [{"form": "A", "Zr": {"height_A": 2.23, "neighbours_A": {"Al": [2.84, 2.84, 2.85, 2.87, 2.87, 2.87, 2.9, 2.9, 2.91, 2.91, 2.92, 2.92]}, "next_atom_beyond_those_A": 3.97, "Voronoi_volume_A3": 16.9, "from_the_nearest_Al_site_A": 0.1}, "emptiest_Al_site_before_it_was_emptied": {"height_A": 2.33, "neighbours_A": {"Al": [2.82, 2.82, 2.82, 2.82, 2.82, 2.82, 2.82, 2.82, 2.82, 2.84, 2.84, 2.84]}, "next_atom_beyond_those_A": 3.99, "Voronoi_volume_A3": 16.0}, "nearest_atom_to_that_site_now_A": 2.73, "Zr_to_that_A": 5.65, "over_the_lowest_form_eV": {"r²SCAN": 0.0}}, {"form": "B", "Zr": {"height_A": 0.0, "neighbours_A": {"Al": [2.86, 2.86, 2.86, 2.87, 2.87, 2.87, 2.87, 2.87, 2.87, 2.9, 2.9, 2.9]}, "next_atom_beyond_those_A": 4.02, "Voronoi_volume_A3": 16.8, "from_the_nearest_Al_site_A": 0.01}, "emptiest_Al_site_before_it_was_emptied": {"height_A": 0.0, "neighbours_A": {"Al": [2.82, 2.82, 2.82, 2.82, 2.82, 2.82, 2.84, 2.84, 2.84, 2.84, 2.84, 2.84]}, "next_atom_beyond_those_A": 4.01, "Voronoi_volume_A3": 16.1}, "nearest_atom_to_that_site_now_A": 2.74, "Zr_to_that_A": 5.64, "over_the_lowest_form_eV": {"r²SCAN": 0.05}}, {"form": "C", "Zr": {"height_A": 2.13, "neighbours_A": {"Al": [2.82, 2.82, 2.86, 2.86, 2.87, 2.87, 2.89, 2.89, 2.94, 2.94, 2.95]}, "next_atom_beyond_those_A": 3.78, "Voronoi_volume_A3": 18.5, "from_the_nearest_Al_site_A": 0.2}, "emptiest_Al_site_before_it_was_emptied": {"height_A": 0.0, "neighbours_A": {"Al": [2.82, 2.82, 2.82, 2.82, 2.82, 2.82, 2.84, 2.84, 2.84, 2.84, 2.84, 2.84]}, "next_atom_beyond_those_A": 4.01, "Voronoi_volume_A3": 16.1}, "nearest_atom_to_that_site_now_A": 2.66, "Zr_to_that_A": 2.66, "over_the_lowest_form_eV": {"r²SCAN": 0.36}}, {"form": "D", "Zr": {"height_A": 0.11, "neighbours_A": {"Al": [2.85, 2.85, 2.85, 2.86, 2.86, 2.87, 2.89, 2.9, 2.91, 2.93, 2.93]}, "next_atom_beyond_those_A": 3.8, "Voronoi_volume_A3": 18.5, "from_the_nearest_Al_site_A": 0.14}, "emptiest_Al_site_before_it_was_emptied": {"height_A": 2.33, "neighbours_A": {"Al": [2.82, 2.82, 2.82, 2.82, 2.82, 2.82, 2.82, 2.82, 2.82, 2.84, 2.84, 2.84]}, "next_atom_beyond_those_A": 3.99, "Voronoi_volume_A3": 16.0}, "nearest_atom_to_that_site_now_A": 2.7, "Zr_to_that_A": 2.7, "over_the_lowest_form_eV": {"r²SCAN": 0.42}}], "lowest_form_over_the_lowest_state_of_Zr_here_eV": {"r²SCAN": 0.47, "PBEsol": 0.6, "RPBE": 0.49}, "main_hops": [{"hop": 1, "between_forms": ["C", "D"], "atoms_that_move_A": [["Zr", 2.51]], "Zr_at_the_top": {"height_A": 1.09, "neighbours_A": {"Al": [2.73, 2.73, 2.75, 2.75]}, "next_atom_beyond_those_A": 3.06, "Voronoi_volume_A3": 20.9}, "top_over_its_two_ends_eV": {"r²SCAN": [1.08, 1.02]}, "top_over_the_lowest_form_eV": {"r²SCAN": 1.44}}], "lowest_route_along_[1-10]": {"hops_in_a_repeat": 6, "repeat_A": {"[1-10]": 1.41, "[11-2]": 2.45}, "highest_hop": 1, "migration_barrier_eV": {"r²SCAN": 1.44, "PBEsol": 1.35, "RPBE": 1.29}}, "lowest_route_along_[11-2]": {"hops_in_a_repeat": 6, "repeat_A": {"[1-10]": 1.41, "[11-2]": 2.45}, "highest_hop": 1, "migration_barrier_eV": {"r²SCAN": 1.44, "PBEsol": 1.35, "RPBE": 1.29}}}, {"defect": "Zr as an interstitial, or on a site beside an interstitial Al atom", "not_calculated": "The learned potential put this defect's forms, and any routes that it found, over 1 eV above another's."}], "result": {"in the perfect crystal": {"carried_in_r²SCAN_by": "Zr in place of Al, with one Al vacancy", "activation_energy_eV": {"r²SCAN": 1.91, "PBEsol": 1.95, "RPBE": 1.77}}, "along [1-10]": {"carried_in_r²SCAN_by": "Zr in place of Al, with one Al vacancy", "activation_energy_eV": {"r²SCAN": 1.91, "PBEsol": 1.95, "RPBE": 1.77}}, "along [11-2]": {"carried_in_r²SCAN_by": "Zr in place of Al, with one Al vacancy", "activation_energy_eV": {"r²SCAN": 1.91, "PBEsol": 1.95, "RPBE": 1.77}}, "segregation_energy_eV_negative_if_bound": {"r²SCAN": -0.1, "PBEsol": -0.11, "RPBE": -0.1}, "easiest_top_over_the_lowest_state_in_the_perfect_crystal_eV": {"r²SCAN": 1.81, "PBEsol": 1.84, "RPBE": 1.67}, "easiest_direction_less_the_perfect_crystal_eV": {"r²SCAN": 0.0, "PBEsol": 0.0, "RPBE": 0.0}, "agreement": "In r²SCAN, PBEsol and RPBE the difference is within 0.05 eV of zero.", "with_the_segregation_energy_counted": {"about": "That difference plus the segregation energy is the change in the activation energy of the flux of Zr, while it's dilute and in equilibrium with the perfect crystal. A strongly bound one soon fills its sites, and then gains less.", "easiest_direction_less_the_perfect_crystal_eV": {"r²SCAN": -0.1, "PBEsol": -0.11, "RPBE": -0.1}, "agreement": "The methods agree on the sign. In r²SCAN, PBEsol and RPBE that flux has a lower activation energy along the boundary. They span 0.01 eV, or 9% of the largest."}, "log10_rates": {"about": "The common logarithm of (kT/h) exp(−E/kT), per second, with that activation energy as E. The prefactor is assumed, and entropies and correlation are left out, so it may be off by a few powers of ten.", "at_100_C": {"easiest direction": {"r²SCAN": -12.9, "PBEsol": -13.4, "RPBE": -11.0, "spread": 2.4}, "perfect crystal": {"r²SCAN": -12.9, "PBEsol": -13.4, "RPBE": -11.0, "spread": 2.4}}, "at_400_C": {"easiest direction": {"r²SCAN": -1.2, "PBEsol": -1.5, "RPBE": -0.1, "spread": 1.4}, "perfect crystal": {"r²SCAN": -1.2, "PBEsol": -1.5, "RPBE": -0.1, "spread": 1.4}}}}, "structures": {"of": "Zr in place of Al, with one Al vacancy, at the boundary, relaxed in r²SCAN", "cell_A": [[8.4739, 4.8924, 0.0], [-8.4739, 4.8924, 0.0], [0.0, 0.0, 27.7267]], "boundary_at_z_A": 13.86, "symbols": "Al Al Al Al Al Al Al Al Al Al Al Al Al Al Al Al Al Al Al Al Al Al Al Al Al Al Al Al Al Al Al Al Al Al Al Al Al Al Al Al Al Al Al Al Al Al Al Al Al Al Al Al Al Al Al Al Al Al Al Al Al Al Al Al Al Al Al Al Al Al Al Al Al Al Al Al Al Al Al Al Al Al Al Al Al Al Al Al Al Al Al Al Al Al Al Al Al Al Al Al Al Al Al Al Al Al Al Al Al Al Al Al Al Al Al Al Al Al Al Al Al Al Al Al Al Al Al Al Al Al Al Al Al Al Al Al Al Al Al Al Al Al Zr", "lowest_form_A": [[-4.94, 6.12, 0.0], [-3.53, 3.67, 0.0], [-2.12, 6.12, 0.0], [-0.71, 8.56, 0.0], [-0.71, 3.67, 0.0], [0.71, 6.12, 0.0], [2.12, 8.56, 0.0], [0.71, 1.22, 0.0], [2.12, 3.67, 0.0], [3.53, 6.12, 0.0], [4.94, 3.67, 0.0], [6.36, 6.12, 0.0], [-3.53, 5.3, 2.32], [-3.53, 6.93, 4.64], [-4.95, 6.12, 6.94], [-3.54, 5.29, 9.24], [-4.98, 6.1, 13.94], [-3.52, 6.94, 16.24], [-3.53, 5.3, 18.5], [-4.94, 6.12, 20.8], [-3.53, 6.93, 23.12], [-3.53, 5.3, 25.41], [-2.12, 2.86, 2.32], [-2.12, 4.49, 4.62], [-3.54, 3.68, 6.94], [-2.11, 2.87, 9.23], [-2.08, 4.45, 11.55], [-3.53, 3.65, 13.87], [-2.12, 4.47, 16.2], [-2.12, 2.85, 18.51], [-3.53, 3.67, 20.81], [-2.12, 4.49, 23.11], [-2.12, 2.85, 25.41], [-0.7, 5.3, 2.32], [-0.7, 6.94, 4.62], [-2.11, 6.11, 6.94], [-0.68, 5.29, 9.23], [-0.61, 6.92, 11.54], [-2.07, 6.1, 13.94], [-0.69, 6.94, 16.19], [-0.7, 5.31, 18.5], [-2.12, 6.12, 20.8], [-0.71, 6.93, 23.11], [-0.7, 5.3, 25.41], [0.7, 7.75, 2.32], [0.71, 9.38, 4.62], [-0.7, 8.55, 6.93], [0.72, 7.72, 9.25], [0.73, 9.35, 11.54], [-0.67, 8.57, 13.87], [0.72, 9.38, 16.19], [0.72, 7.75, 18.5], [-0.7, 8.56, 20.81], [0.71, 9.38, 23.11], [0.71, 7.74, 25.41], [0.7, 2.85, 2.32], [0.72, 4.48, 4.62], [-0.69, 3.67, 6.92], [0.71, 2.84, 9.23], [0.74, 4.52, 11.54], [-0.7, 3.66, 13.88], [0.71, 4.49, 16.19], [0.71, 2.86, 18.51], [-0.7, 3.68, 20.81], [0.71, 4.49, 23.11], [0.71, 2.85, 25.41], [2.12, 5.3, 2.32], [2.12, 6.93, 4.62], [0.71, 6.11, 6.92], [2.13, 5.32, 9.25], [0.73, 6.12, 13.85], [2.12, 6.93, 16.2], [2.12, 5.3, 18.51], [0.71, 6.12, 20.81], [2.12, 6.93, 23.11], [2.12, 5.3, 25.41], [3.53, 7.75, 2.32], [3.54, 9.38, 4.62], [2.11, 8.56, 6.92], [3.5, 7.75, 9.25], [3.49, 9.31, 11.55], [2.13, 8.55, 13.86], [3.54, 9.37, 16.19], [3.54, 7.74, 18.5], [2.12, 8.57, 20.81], [3.53, 9.38, 23.11], [3.53, 7.75, 25.41], [2.12, 0.41, 2.32], [2.12, 2.04, 4.62], [0.7, 1.22, 6.92], [2.1, 0.39, 9.23], [2.08, 2.04, 11.55], [0.7, 1.23, 13.88], [2.12, 2.05, 16.2], [2.13, 0.41, 18.5], [0.71, 1.22, 20.81], [2.12, 2.04, 23.11], [2.12, 0.41, 25.41], [3.53, 2.85, 2.32], [3.54, 4.49, 4.62], [2.13, 3.67, 6.93], [3.52, 2.86, 9.24], [3.5, 4.57, 11.54], [2.11, 3.69, 13.87], [3.53, 4.5, 16.19], [3.53, 2.86, 18.5], [2.12, 3.67, 20.81], [3.53, 4.49, 23.11], [3.53, 2.85, 25.41], [4.94, 5.3, 2.32], [4.94, 6.94, 4.62], [3.54, 6.13, 6.92], [4.94, 5.33, 9.23], [4.92, 6.94, 11.53], [3.53, 6.13, 13.86], [4.95, 6.93, 16.19], [4.95, 5.3, 18.5], [3.54, 6.11, 20.81], [4.94, 6.93, 23.11], [4.94, 5.3, 25.41], [6.36, 2.85, 2.32], [6.36, 4.48, 4.62], [4.95, 3.67, 6.94], [6.36, 2.85, 9.24], [6.38, 4.53, 11.54], [4.96, 3.72, 13.94], [6.38, 4.49, 16.2], [6.37, 2.86, 18.5], [4.95, 3.67, 20.8], [6.36, 4.48, 23.11], [6.35, 2.85, 25.41], [7.77, 5.3, 2.32], [7.77, 6.93, 4.62], [6.36, 6.12, 6.92], [7.76, 5.3, 9.23], [7.77, 6.93, 11.54], [6.37, 6.12, 13.88], [7.77, 6.93, 16.21], [7.78, 5.31, 18.51], [6.36, 6.12, 20.81], [7.77, 6.93, 23.11], [7.77, 5.3, 25.41], [-3.53, 6.93, 11.64]], "top_of_the_easiest_route_A": [[-4.94, 6.12, 0.0], [-3.53, 3.67, 0.0], [-2.12, 6.12, 0.0], [-0.71, 8.56, 0.0], [-0.71, 3.67, 0.0], [0.71, 6.12, 0.0], [2.12, 8.56, 0.0], [0.71, 1.22, 0.0], [2.12, 3.67, 0.0], [3.53, 6.12, 0.0], [4.94, 3.67, 0.0], [6.36, 6.12, 0.0], [-3.56, 5.28, 2.32], [-3.56, 6.91, 4.62], [-5.0, 6.08, 6.93], [-3.61, 5.3, 9.29], [-3.45, 6.97, 16.05], [-3.44, 5.37, 18.48], [-4.88, 6.15, 20.81], [-3.48, 6.96, 23.11], [-3.51, 5.32, 25.41], [-2.15, 2.84, 2.32], [-2.16, 4.47, 4.62], [-3.59, 3.64, 6.94], [-2.2, 2.84, 9.26], [-2.22, 4.51, 11.58], [-3.46, 3.78, 13.87], [-2.0, 4.51, 16.24], [-2.03, 2.9, 18.51], [-3.46, 3.71, 20.8], [-2.08, 4.51, 23.11], [-2.09, 2.87, 25.41], [-0.73, 5.28, 2.32], [-0.74, 6.91, 4.62], [-2.19, 6.08, 6.93], [-0.78, 5.27, 9.26], [-0.84, 6.91, 11.58], [-1.82, 6.1, 14.02], [-0.58, 7.0, 16.25], [-0.61, 5.35, 18.51], [-2.05, 6.15, 20.8], [-0.66, 6.96, 23.11], [-0.68, 5.32, 25.41], [0.68, 7.73, 2.32], [0.67, 9.36, 4.62], [-0.78, 8.52, 6.94], [0.63, 7.69, 9.24], [0.6, 9.32, 11.51], [-0.58, 8.63, 13.9], [0.83, 9.45, 16.18], [0.8, 7.81, 18.52], [-0.64, 8.6, 20.8], [0.75, 9.4, 23.11], [0.73, 7.76, 25.41], [0.68, 2.84, 2.32], [0.67, 4.46, 4.62], [-0.78, 3.65, 6.92], [0.61, 2.83, 9.19], [0.63, 4.48, 11.55], [-0.58, 3.67, 13.89], [0.83, 4.53, 16.2], [0.81, 2.9, 18.49], [-0.64, 3.71, 20.81], [0.75, 4.51, 23.11], [0.73, 2.87, 25.41], [2.09, 5.28, 2.32], [2.08, 6.9, 4.61], [0.65, 6.08, 6.93], [2.06, 5.24, 9.26], [2.06, 6.87, 11.54], [0.84, 6.15, 13.89], [2.22, 7.01, 16.2], [2.2, 5.36, 18.51], [0.77, 6.15, 20.81], [2.17, 6.96, 23.11], [2.15, 5.31, 25.41], [3.5, 7.73, 2.32], [3.5, 9.36, 4.62], [2.05, 8.52, 6.92], [3.47, 7.68, 9.19], [3.38, 9.22, 11.39], [2.24, 8.67, 13.83], [3.64, 9.47, 16.15], [3.62, 7.81, 18.49], [2.19, 8.6, 20.81], [3.58, 9.4, 23.11], [3.56, 7.76, 25.41], [2.09, 0.39, 2.33], [2.08, 2.02, 4.62], [0.63, 1.19, 6.92], [2.02, 0.35, 9.17], [1.92, 1.99, 11.39], [0.86, 1.27, 13.83], [2.25, 2.08, 16.15], [2.22, 0.46, 18.5], [0.78, 1.26, 20.81], [2.16, 2.07, 23.11], [2.14, 0.42, 25.41], [3.51, 2.84, 2.32], [3.5, 4.46, 4.62], [2.06, 3.63, 6.94], [3.49, 2.79, 9.29], [3.51, 4.38, 11.58], [2.25, 3.67, 13.87], [3.62, 4.58, 16.24], [3.63, 2.9, 18.48], [2.19, 3.7, 20.8], [3.58, 4.51, 23.11], [3.56, 2.87, 25.41], [4.92, 5.28, 2.32], [4.91, 6.91, 4.62], [3.48, 6.07, 6.92], [4.88, 5.25, 9.26], [4.9, 6.86, 11.55], [3.6, 6.22, 13.89], [5.05, 7.01, 16.2], [5.03, 5.36, 18.51], [3.6, 6.16, 20.81], [4.99, 6.96, 23.11], [4.97, 5.31, 25.41], [6.33, 2.84, 2.32], [6.32, 4.46, 4.62], [4.88, 3.63, 6.93], [6.26, 2.8, 9.28], [6.27, 4.38, 11.58], [5.08, 3.94, 14.02], [6.48, 4.56, 16.24], [6.43, 2.9, 18.49], [5.01, 3.71, 20.8], [6.4, 4.51, 23.11], [6.38, 2.87, 25.41], [7.74, 5.28, 2.32], [7.73, 6.91, 4.61], [6.29, 6.08, 6.93], [7.68, 5.26, 9.24], [7.69, 6.91, 11.54], [6.45, 6.22, 13.89], [7.89, 6.98, 16.2], [7.87, 5.35, 18.52], [6.42, 6.15, 20.81], [7.82, 6.96, 23.11], [7.79, 5.31, 25.41], [-4.2, 6.54, 12.77]]}, "run_times": ["search for forms and paths on the learned potential PET-MAD, 14 runs (107 to 144 atoms): 2 to 3,318 s each on 8 vCPUs (AMD EPYC, Intel Xeon).", "search for forms and paths on the learned potential PET-MAD, 2 runs (143 to 145 atoms): 529 to 5,589 s each on 16 vCPUs (AMD EPYC, Intel Xeon).", "force constants on the learned potential PET-MAD, from which DFT's optimiser starts, 7 runs (143 to 144 atoms): 43 to 122 s each on 8 vCPUs (AMD EPYC).", "r²SCAN relaxations of forms, paths and saddles in the DFT code, 8 runs (143 to 144 atoms): 11 to 41 s each on one H100.", "r²SCAN single point, with a search for lower electronic states, in the DFT code, 14 runs (107 to 256 atoms): 14 to 24 s each on one H100.", "PBEsol stresses of the perfect crystal, for its lattice, in the DFT code (1 atoms): 4 s on 16 vCPUs (AMD EPYC).", "PBEsol single point, with a search for lower electronic states, in the DFT code, 8 runs (107 to 144 atoms): 12 to 22 s each on one H100.", "RPBE stresses of the perfect crystal, for its lattice, in the DFT code (1 atoms): 4 s on 16 vCPUs (AMD EPYC).", "RPBE single point, with a search for lower electronic states, in the DFT code, 8 runs (107 to 144 atoms): 12 to 19 s each on one H100.", "r²SCAN single point, with a search for lower electronic states, in the DFT code (144 atoms): 11 s on one H200.", "PBEsol single point, with a search for lower electronic states, in the DFT code (144 atoms): 13 s on one H200.", "RPBE single point, with a search for lower electronic states, in the DFT code (144 atoms): 90 s on 16 vCPUs (Intel Xeon 6975P-C).", "r²SCAN relaxations of forms, paths and saddles in the DFT code, 6 runs (107 to 108 atoms): 71 to 153 s each on 8 vCPUs (AMD EPYC 9755).", "r²SCAN single point, with a search for lower electronic states, in the DFT code (108 atoms): 95 s on 8 vCPUs (AMD EPYC).", "PBEsol single point, with a search for lower electronic states, in the DFT code (108 atoms): 39 s on 8 vCPUs (AMD EPYC).", "RPBE single point, with a search for lower electronic states, in the DFT code (108 atoms): 50 s on 8 vCPUs (AMD EPYC).", "r²SCAN relaxation, 2 runs (108 to 256 atoms): 42 to 106 s each on 8 vCPUs (AMD EPYC 9755)."]}